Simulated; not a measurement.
{"property": "wetting of a surface by a metal: the energies of its first pseudomorphic layers", "metal": "Ir", "substrate": "bare MgO(100)", "series": ["Whole layers on bare MgO(100), by the metal", "Whole layers of Ir, by the substrate"], "slab": "The slab was cut from the bulk crystal, with 3 planes, of which the lowest is held. Its back is bare and relaxed. Its cell has 6 atoms.", "method": "Plane-wave PAW DFT, with a dipole correction, a 16×16 k-mesh shifted off Γ and 0.15 eV of Gaussian smearing, from which the energies are extrapolated to none. r²SCAN+rVV10 (cutoff 570 eV) chose the structures. PBEsol (510 eV) and rev-vdW-DF2 (510 eV) relaxed those again wherever they give a value, with no wider search. All are on r²SCAN+rVV10's lattice. In the DFT code each final energy had a search for lower electronic states with collinear spins, which doesn't try every magnetic order. There is no spin–orbit, zero-point or thermal term, and no vibrations were calculated. The free atom is in each method's lowest state, which needn't be the real atom's.", "search": "Each layer has one atom in the face's smallest cell. It was relaxed from several symmetric places on each of the lowest stacks so far. Each method then relaxed the best again from a shifted start with no symmetry, while the other places may be saddles. The face's smallest cell allows nothing with a longer period, such as a slightly denser or looser layer, a dislocation, a ripple, or an alloy or antiferromagnetic order within a layer, any of which could lie lower. The clean face is unreconstructed too, which favours wetting where the real one reconstructs.", "definitions": "A layer's energy is the best stack's with it less the best without it, for each atom, over the unstrained bulk metal. If the first is negative, a whole layer is lower than large islands on this bare surface, so the metal wets it in equilibrium. If it's positive, this pseudomorphic layer alone doesn't wet.", "known_errors": "This method missed our own mark against measurements. In r²SCAN+rVV10 the first layer's sign gave the observed growth in 29 of 35 pairs, and wrongly said 'wets' in 1 and 'does not wet' in 5, while guessing that metals alone are wetted gets 29. Most of the latter misses are cobalt's. Real growth needn't be in equilibrium, and no nitride or carbide was among those pairs. On twelve of their own faces, metals' layers, which should be zero, were within 0.04 eV of it (about 1% of their cohesive energies). The smallest cell can hold a layer that isn't stable. ", "doubts": ["Some of these results are doubtful; see the notes after them."], "layers'_energies_over_the_bulk_metal_eV": {"layer 1": {"r²SCAN+rVV10": 3.38, "PBEsol": 3.5, "rev-vdW-DF2": 3.35}, "layer 2": {"r²SCAN+rVV10": -0.13, "PBEsol": -0.25, "rev-vdW-DF2": -0.28}, "layer 3": {"r²SCAN+rVV10": 0.4, "PBEsol": 0.31, "rev-vdW-DF2": 0.23}}, "agreement_on_the_sign": {"layer 1": "all 3 methods agree", "layer 2": "all 3 methods agree", "layer 3": "all 3 methods agree"}, "first_layer's_change_of_the_surface_energy_J_per_m2": {"r²SCAN+rVV10": 6.16, "PBEsol": 6.38, "rev-vdW-DF2": 6.09}, "first_layer's_binding_against_free_atoms_eV": {"r²SCAN+rVV10": 4.19, "PBEsol": 4.87, "rev-vdW-DF2": 4.36}, "free_atom's_unpaired_electrons": {"r²SCAN+rVV10": 3.0, "PBEsol": 3.0, "rev-vdW-DF2": 3.0}, "bulk_metal_cohesive_energy_eV": {"r²SCAN+rVV10": 7.58, "PBEsol": 8.38, "rev-vdW-DF2": 7.71}, "in_r²SCAN+rVV10": {"surface_cell_ang": [[2.966, 0.0], [0.0, 2.966]], "bulk_metal": "fcc, with a = 3.834 Å", "principal_strains_of_the_layers_percent": {"against its own fcc (100)": [9.4, 9.4], "against bcc (100) at the same volume per atom": [-2.5, -2.5]}, "clean_slab": {"highest_filled_and_lowest_empty_level_on_the_mesh_from_the_vacuum_eV": [-5.48, -1.31]}, "with 1 layer": {"neighbours_beneath_from_the_first_layer_up": ["1 O at 2.34 Å, and straight above O at a depth of 2.34 Å"], "top_layer's_other_places_over_this_one_eV": {"1 Mg at 2.88 Å, and straight above Mg at a depth of 2.88 Å": 0.68}, "bader_charges_from_the_first_layer_up_e": [-0.16], "Hirshfeld_moments_from_the_first_layer_up_muB": [1.83], "top_layer's_d_band_centre_within_-10_to_8_eV_of_the_Fermi_level_eV": -1.4, "work_function_eV": 5.57, "atoms_ang": ["O 0.000 0.000 2.000", "Mg 1.483 1.483 2.040", "Mg -0.001 0.000 4.108", "O 1.482 1.483 4.130", "Mg 1.482 1.483 6.281", "O 0.000 0.000 6.184", "Ir 2.964 -0.002 8.520"]}, "with 2 layers": {"neighbours_beneath_from_the_first_layer_up": ["1 O at 2.33 Å, and straight above O at a depth of 2.33 Å", "4 Ir at 2.60 Å, and straight above Mg at a depth of 3.77 Å"], "bader_charges_from_the_first_layer_up_e": [-0.14, 0.0], "Hirshfeld_moments_from_the_first_layer_up_muB": [0.98, 1.25], "top_layer's_d_band_centre_within_-10_to_8_eV_of_the_Fermi_level_eV": -2.22, "work_function_eV": 5.07, "atoms_ang": ["O 0.000 0.000 2.000", "Mg 1.483 1.483 2.040", "Mg -0.001 0.000 4.110", "O 1.482 1.483 4.130", "Mg 1.482 1.483 6.278", "O -0.001 -0.001 6.184", "Ir 2.964 -0.001 8.509", "Ir 4.447 1.482 10.044"]}, "with 3 layers": {"neighbours_beneath_from_the_first_layer_up": ["1 O at 2.20 Å, and straight above O at a depth of 2.20 Å", "4 Ir at 2.73 Å, and straight above Mg at a depth of 3.82 Å", "4 Ir at 2.63 Å, and straight above Ir at a depth of 3.34 Å"], "bader_charges_from_the_first_layer_up_e": [-0.26, 0.16, -0.08], "Hirshfeld_moments_from_the_first_layer_up_muB": [0.0, 0.0, 0.0], "top_layer's_d_band_centre_within_-10_to_8_eV_of_the_Fermi_level_eV": -1.82, "work_function_eV": 5.56, "atoms_ang": ["O 0.000 0.000 2.000", "Mg 1.483 1.483 2.040", "Mg -0.001 0.000 4.107", "O 1.482 1.483 4.132", "Mg 1.481 1.482 6.298", "O -0.002 -0.001 6.172", "Ir 2.963 -0.002 8.367", "Ir 4.446 1.482 10.119", "Ir 5.929 2.965 11.704"]}}, "notes_on_the_results": {"doubts": ["With the stack of 1, a layer moved from r²SCAN+rVV10's structure by 0.4 Å in PBEsol, so that energy is of another structure, which also affects any that is counted from it."]}, "run_times": ["r²SCAN+rVV10 relaxation of a clean slab (6 atoms): 30 s on 16 vCPUs (AMD EPYC).", "r²SCAN+rVV10 relaxation of whole layers, with the search for lower states, in the DFT code, 10 runs (7 to 9 atoms): 48 to 653 s each on 8 vCPUs (AMD EPYC).", "r²SCAN+rVV10 relaxation of whole layers from a shifted start, with no symmetry, in the DFT code, 7 runs (7 to 9 atoms): 49 to 141 s each on 8 vCPUs (AMD EPYC).", "PBEsol relaxation of a clean slab (6 atoms): 5 s on 16 vCPUs (AMD EPYC).", "PBEsol relaxation of whole layers, with the search for lower states, in the DFT code, 3 runs (7 to 9 atoms): 58 to 97 s each on 8 vCPUs (AMD EPYC).", "PBEsol relaxation of whole layers from a shifted start, with no symmetry, in the DFT code, 3 runs (7 to 9 atoms): 29 to 71 s each on 8 vCPUs (AMD EPYC).", "rev-vdW-DF2 relaxation of a clean slab (6 atoms): 7 s on 16 vCPUs (AMD EPYC).", "rev-vdW-DF2 relaxation of whole layers, with the search for lower states, in the DFT code, 3 runs (7 to 9 atoms): 62 to 75 s each on 8 vCPUs (AMD EPYC).", "rev-vdW-DF2 relaxation of whole layers from a shifted start, with no symmetry, in the DFT code, 3 runs (7 to 9 atoms): 28 to 70 s each on 8 vCPUs (AMD EPYC).", "r²SCAN+rVV10 single point of a clean slab, with the search for lower states, in the DFT code (6 atoms): 23 s on 16 vCPUs (AMD EPYC).", "r²SCAN+rVV10 states of a free atom in the DFT code (1 atoms): 242 s on 8 vCPUs (AMD EPYC).", "r²SCAN+rVV10 relaxation of a bulk metal in the DFT code (1 atoms): 12 s on 8 vCPUs (AMD EPYC).", "PBEsol single point of a clean slab, with the search for lower states, in the DFT code (6 atoms): 16 s on 16 vCPUs (AMD EPYC).", "PBEsol states of a free atom in the DFT code (1 atoms): 33 s on 8 vCPUs (AMD EPYC).", "PBEsol relaxation of a bulk metal in the DFT code (1 atoms): 8 s on 8 vCPUs (AMD EPYC).", "rev-vdW-DF2 single point of a clean slab, with the search for lower states, in the DFT code (6 atoms): 17 s on 16 vCPUs (AMD EPYC).", "rev-vdW-DF2 states of a free atom in the DFT code (1 atoms): 81 s on 8 vCPUs (AMD EPYC).", "rev-vdW-DF2 relaxation of a bulk metal in the DFT code (1 atoms): 10 s on 8 vCPUs (AMD EPYC)."]}